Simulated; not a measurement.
{"series": "Reactions with (CH3)2NNH2 in the gas: protolysis, by its H–CH3N(CH3)NH, at a precursor's H", "what_changes": "the precursor, which may be a fragment of one or the product of its earlier exchanges, and may never have been made", "about": "These values are gathered from the members' own records, and the series may have further members that aren't given here. A pair of members is compared in the methods that have both. The methods disagree on it if two put it in opposite orders, each by more than any stated margin, and it's otherwise too close to tell if one is within that margin. Signs are counted likewise. A percentage is null where the mean size is within the margin. Agreement between methods doesn't show that they're right.", "quantities": [{"quantity": "the reaction's enthalpy at 298 K, in kJ/mol", "methods_and_checks": ["Single points in def2-TZVPD in PySCF, on ωB97X-D3(BJ) structures (or in a few cases ωB97X-V's) that the learned potential OrbMol-v2 proposed, with harmonic thermal terms. Each is one reaction of free molecules in the gas, which was listed by rule, and the pair may react faster in another way. Against measurements on small molecules, ωB97M-V missed three of our five marks. Its reaction enthalpies are off by 7 kJ/mol on average (8%) in 27 cases with no transition metal, which passed, and by 20 (24%) in 14 with one, which missed. Its 16 rates of abstraction are off threefold on average, which passed. Its 12 other rates are off twentyfold, and their changes between like cases by 106%, which missed. The worst are its only two of transition metals: Ti(NMe2)4 with NH3 is ten million times too slow, for no known reason, and Fe(CO)4 with H2, which changes spin, 20,000 times too fast. Its 20 activation energies are off by 7 kJ/mol (42%), which missed. In that order CCSD(T), which lacks that Ti case, is off by 6%, 16%, elevenfold, eightfold and 21%. Four more cases have no calculated rate. Nearly all the rates are of silanes and germanes, and none is of Mo, W, Ru, Rh or Ir, nor of an exchange between centres, a silylation, an addition to an oxo or a transfer of O."], "members": [{"member": "AlH(CH3)2 + (CH3)2NNH2 → Al(CH3N(CH3)NH)(CH3)2 + H2", "ωB97M-V": -94.8, "PW6B95-D3(BJ)": -96.3, "PBE0-D3(BJ)": -89.3, "r²SCAN-D4": -102.8}, {"member": "GeH4 + (CH3)2NNH2 → GeH3NHN(CH3)2 + H2", "ωB97M-V": 9.7, "PW6B95-D3(BJ)": 10.4, "PBE0-D3(BJ)": 13.1, "r²SCAN-D4": 7.9}, {"member": "MoH2Cp2 + (CH3)2NNH2 → MoH(CH3N(CH3)NH)Cp2 + H2 (Cp is cyclopentadienyl, C5H5)", "ωB97M-V": 58.9, "PW6B95-D3(BJ)": 53.3, "PBE0-D3(BJ)": 64.3, "r²SCAN-D4": 46.9}, {"member": "SiH2Cl2 + (CH3)2NNH2 → SiHCl2NHN(CH3)2 + H2", "ωB97M-V": -69.0, "PW6B95-D3(BJ)": -66.9, "PBE0-D3(BJ)": -64.5, "r²SCAN-D4": -71.4}, {"member": "SiH2I2 + (CH3)2NNH2 → SiHI2NHN(CH3)2 + H2", "ωB97M-V": -63.2, "PW6B95-D3(BJ)": -61.5, "PBE0-D3(BJ)": -59.1, "r²SCAN-D4": -65.1}, {"member": "SiH3N(CH3)2 + (CH3)2NNH2 → SiH2(N(CH3)2)(NHN(CH3)2) + H2", "ωB97M-V": -63.3, "PW6B95-D3(BJ)": -61.3, "PBE0-D3(BJ)": -57.9, "r²SCAN-D4": -64.6}, {"member": "SiHCl3 + (CH3)2NNH2 → SiCl3NHN(CH3)2 + H2", "ωB97M-V": -69.7, "PW6B95-D3(BJ)": -67.0, "PBE0-D3(BJ)": -64.9, "r²SCAN-D4": -71.3}, {"member": "WH2Cp2 + (CH3)2NNH2 → WH(CH3N(CH3)NH)Cp2 + H2 (Cp is cyclopentadienyl, C5H5)", "ωB97M-V": 41.5, "PW6B95-D3(BJ)": 38.0, "PBE0-D3(BJ)": 46.7, "r²SCAN-D4": 34.4}], "agreement": {"margin": 4.0, "all methods": {"on_each_member's_sign": {"agree": 8, "disagree": 0}, "on_each_pair's_order": {"agree": 26, "disagree": 0, "too_close_to_tell": 2}}, "PW6B95-D3(BJ) against ωB97M-V": {"on_each_member's_sign": {"agree": 8, "disagree": 0}, "on_each_pair's_order": {"agree": 26, "disagree": 0, "too_close_to_tell": 2}, "mean_difference": -0.175, "mean_absolute_difference_as_percent_of_the_mean_size": 4.2, "mean_absolute_difference_in_changes_between_members_as_percent_of_their_mean_size": 5.2}, "PBE0-D3(BJ) against ωB97M-V": {"on_each_member's_sign": {"agree": 8, "disagree": 0}, "on_each_pair's_order": {"agree": 26, "disagree": 0, "too_close_to_tell": 2}, "mean_difference": 4.79, "mean_absolute_difference_as_percent_of_the_mean_size": 8.1, "mean_absolute_difference_in_changes_between_members_as_percent_of_their_mean_size": 1.3}, "r²SCAN-D4 against ωB97M-V": {"on_each_member's_sign": {"agree": 8, "disagree": 0}, "on_each_pair's_order": {"agree": 26, "disagree": 0, "too_close_to_tell": 2}, "mean_difference": -4.51, "mean_absolute_difference_as_percent_of_the_mean_size": 7.7, "mean_absolute_difference_in_changes_between_members_as_percent_of_their_mean_size": 6.6}}}, {"quantity": "the enthalpy of the fastest path's highest saddle over the free reactants at 298 K, in kJ/mol", "methods_and_checks": ["Single points in def2-TZVPD in PySCF, on ωB97X-D3(BJ) structures (or in a few cases ωB97X-V's) that the learned potential OrbMol-v2 proposed, with harmonic thermal terms. Each is one reaction of free molecules in the gas, which was listed by rule, and the pair may react faster in another way. Against measurements on small molecules, ωB97M-V missed three of our five marks. Its reaction enthalpies are off by 7 kJ/mol on average (8%) in 27 cases with no transition metal, which passed, and by 20 (24%) in 14 with one, which missed. Its 16 rates of abstraction are off threefold on average, which passed. Its 12 other rates are off twentyfold, and their changes between like cases by 106%, which missed. The worst are its only two of transition metals: Ti(NMe2)4 with NH3 is ten million times too slow, for no known reason, and Fe(CO)4 with H2, which changes spin, 20,000 times too fast. Its 20 activation energies are off by 7 kJ/mol (42%), which missed. In that order CCSD(T), which lacks that Ti case, is off by 6%, 16%, elevenfold, eightfold and 21%. Four more cases have no calculated rate. Nearly all the rates are of silanes and germanes, and none is of Mo, W, Ru, Rh or Ir, nor of an exchange between centres, a silylation, an addition to an oxo or a transfer of O."], "members": [{"member": "AlH(CH3)2 + (CH3)2NNH2 → Al(CH3N(CH3)NH)(CH3)2 + H2", "ωB97M-V": -2.4, "PW6B95-D3(BJ)": -4.5, "PBE0-D3(BJ)": -14.8, "r²SCAN-D4": -25.4}, {"member": "GeH4 + (CH3)2NNH2 → GeH3NHN(CH3)2 + H2", "ωB97M-V": 201.8, "PW6B95-D3(BJ)": 201.3, "PBE0-D3(BJ)": 188.0, "r²SCAN-D4": 186.3}, {"member": "MoH2Cp2 + (CH3)2NNH2 → MoH(CH3N(CH3)NH)Cp2 + H2 (Cp is cyclopentadienyl, C5H5)", "ωB97M-V": 258.0, "PW6B95-D3(BJ)": 254.8, "PBE0-D3(BJ)": 250.1, "r²SCAN-D4": 239.1}, {"member": "SiH2Cl2 + (CH3)2NNH2 → SiHCl2NHN(CH3)2 + H2", "ωB97M-V": 136.8, "PW6B95-D3(BJ)": 136.2, "PBE0-D3(BJ)": 123.5, "r²SCAN-D4": 120.9}, {"member": "SiH2I2 + (CH3)2NNH2 → SiHI2NHN(CH3)2 + H2", "ωB97M-V": 135.6, "PW6B95-D3(BJ)": 133.3, "PBE0-D3(BJ)": 121.2, "r²SCAN-D4": 120.6}, {"member": "SiH3N(CH3)2 + (CH3)2NNH2 → SiH2(N(CH3)2)(NHN(CH3)2) + H2", "ωB97M-V": 139.9, "PW6B95-D3(BJ)": 137.9, "PBE0-D3(BJ)": 125.9, "r²SCAN-D4": 123.2}, {"member": "SiHCl3 + (CH3)2NNH2 → SiCl3NHN(CH3)2 + H2", "ωB97M-V": 146.2, "PW6B95-D3(BJ)": 145.6, "PBE0-D3(BJ)": 132.6, "r²SCAN-D4": 130.5}, {"member": "WH2Cp2 + (CH3)2NNH2 → WH(CH3N(CH3)NH)Cp2 + H2 (Cp is cyclopentadienyl, C5H5)", "ωB97M-V": 265.5, "PW6B95-D3(BJ)": 257.3, "PBE0-D3(BJ)": 258.8, "r²SCAN-D4": 251.3}], "agreement": {"margin": 4.0, "all methods": {"on_each_member's_sign": {"agree": 7, "disagree": 0, "too_close_to_tell": 1}, "on_each_pair's_order": {"agree": 24, "disagree": 0, "too_close_to_tell": 4}}, "PW6B95-D3(BJ) against ωB97M-V": {"on_each_member's_sign": {"agree": 7, "disagree": 0, "too_close_to_tell": 1}, "on_each_pair's_order": {"agree": 25, "disagree": 0, "too_close_to_tell": 3}, "mean_difference": -2.44, "mean_absolute_difference_as_percent_of_the_mean_size": 1.5, "mean_absolute_difference_in_changes_between_members_as_percent_of_their_mean_size": 2.7}, "PBE0-D3(BJ) against ωB97M-V": {"on_each_member's_sign": {"agree": 7, "disagree": 0, "too_close_to_tell": 1}, "on_each_pair's_order": {"agree": 26, "disagree": 0, "too_close_to_tell": 2}, "mean_difference": -12.0, "mean_absolute_difference_as_percent_of_the_mean_size": 7.5, "mean_absolute_difference_in_changes_between_members_as_percent_of_their_mean_size": 3.3}, "r²SCAN-D4 against ωB97M-V": {"on_each_member's_sign": {"agree": 7, "disagree": 0, "too_close_to_tell": 1}, "on_each_pair's_order": {"agree": 25, "disagree": 0, "too_close_to_tell": 3}, "mean_difference": -16.9, "mean_absolute_difference_as_percent_of_the_mean_size": 10.5, "mean_absolute_difference_in_changes_between_members_as_percent_of_their_mean_size": 3.2}}}]}